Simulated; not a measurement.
{"series": "Adsorption of CoCp2 on wurtzite ZnO(10-10)", "what_changes": "how the surface is ended", "about": "These values are gathered from the members' own records, and the series may have further members that aren't given here. A pair of members is compared in the methods that have both. The methods disagree on it if two put it in opposite orders, each by more than any stated margin, and it's otherwise too close to tell if one is within that margin. Signs are counted likewise. A percentage is null where the mean size is within the margin. Agreement between methods doesn't show that they're right.", "quantities": [{"quantity": "adsorption energy, in eV", "methods_and_checks": ["Plane-wave PAW DFT, with one adsorbate in a periodic slab's cell. A learned potential proposed the poses, r²SCAN+rVV10 relaxed the best, and the other functionals took its lowest structure, which they relaxed again on metals and left as it was elsewhere, so another form may be lower in them. Each value is for the lowest structure found in which the adsorbate stays whole, counted from the clean slab and the free adsorbate, and is negative for binding. A member that reacted in every start, or in effect in its lowest structure, is missing. Reactions weren't searched for and no barrier was calculated, so a member with no remark on a lower product may be only metastable too. Members can also differ in their cell, as each one's coverage shows, and unlike surfaces in their slab's thickness and in how fully they're ended."], "members": [{"member": "bare wurtzite ZnO(10-10)", "note": "0.7 per nm²; C bonded to the surface's Zn at 2.36 Å; its class is unchecked against measurements; its own record has a doubt", "r²SCAN+rVV10": -1.3, "rev-vdW-DF2": -1.1, "RPBE-D3": -1.12, "HSE06-D3": -1.2}, {"member": "fluorinated wurtzite ZnO(10-10), with 11.9 F per nm²", "note": "0.7 per nm²; no bond to the surface; counted from a metastable form of the clean slab; on a denser k-mesh than usual; this state may have a partly filled band, so its energy may depend more than usual on the coverage; its class is unchecked against measurements; its own record has a doubt", "r²SCAN+rVV10": -1.92, "rev-vdW-DF2": -2.17, "RPBE-D3": -2.13}, {"member": "hydroxylated wurtzite ZnO(10-10), with 3.0 terminal OH, 3.0 bridging OH and 3.0 H₂O per nm²", "note": "0.7 per nm²; no bond to the surface; on a denser k-mesh than usual; this state may have a partly filled band, so its energy may depend more than usual on the coverage; its class is unchecked against measurements; its own record has a doubt", "r²SCAN+rVV10": -0.76, "rev-vdW-DF2": -0.76, "RPBE-D3": -0.81}], "agreement": {"margin": 0.05, "all methods": {"on_each_member's_sign": {"agree": 3, "disagree": 0}, "on_each_pair's_order": {"agree": 3, "disagree": 0}}, "rev-vdW-DF2 against r²SCAN+rVV10": {"on_each_member's_sign": {"agree": 3, "disagree": 0}, "on_each_pair's_order": {"agree": 3, "disagree": 0}, "mean_difference": -0.0167, "mean_absolute_difference_as_percent_of_the_mean_size": 11.3, "mean_absolute_difference_in_changes_between_members_as_percent_of_their_mean_size": 38.8}, "RPBE-D3 against r²SCAN+rVV10": {"on_each_member's_sign": {"agree": 3, "disagree": 0}, "on_each_pair's_order": {"agree": 3, "disagree": 0}, "mean_difference": -0.0267, "mean_absolute_difference_as_percent_of_the_mean_size": 11.1, "mean_absolute_difference_in_changes_between_members_as_percent_of_their_mean_size": 33.6}}}]}